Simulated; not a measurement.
{"material": "F-43m Li₂AgSb(110) on P4₂/mnm SnO₂(100)", "family": "junctions of semiconductors and insulators", "design": {"substrate": "SnO2", "film": "Li2AgSb", "fit": 1}, "method": "One abrupt interface between two stoichiometric slabs in vacuum, at 0 K, with the film strained to the substrate. Indices are on the axes of each space group's standard setting. Each crystal was relaxed beforehand in r²SCAN+rVV10 in VASP. The learned potential PET-MAD ranked its faces and endings, and with D3 chose the arrangement, and but for magnetic metals and some other magnets set the film's thinning and inner displacements and each slab's far face, which DFT holds as they are. r²SCAN+rVV10 in our DFT code (PAW, 480 eV, dipole correction) relaxed up to 6 Å on each side of the interface, and the same atoms of each slab alone, for up to three pairs of endings. The values are those of the pair with the highest work of separation less the cost of its two cuts, which is the potential's less what the bare slabs gain in DFT. Band edges are those of the unstrained bulk crystals in HSE06, plus any spin–orbit shift, lined up by the atoms' potentials in each slab's middle, and followed to the interface along any field there. The spin–orbit shifts of SnO₂ and Li₂AgSb are from r²SCAN in VASP.", "check_against_measurements": {"summary": "The valence offsets were compared with published measurements on 103 pairs, whatever face was measured, and the conduction offsets on 40, many of them derived from measured gaps. They were 0.91 and 0.93 eV off (root mean square). Half of the valence offsets were within 0.38 eV, but 19 missed by over 1 eV, and the worst by 3.9 eV. Sorted afterwards, those with a face that is said to be made neutral by a partly filled plane, or with a warning of a field, did no better than predicting no change, and those with a gap of over 6 eV were about 1.2 eV off. The work and the dipole are unchecked. About a fifth of the library was added after this comparison: most of its magnets, ordered alloys and semimetals, every crystal of over 24 atoms, and those with Pr, Nd or a noble gas.", "properties": {"valence offset": {"bar": "missed, with a mean error in a change of 0.92 eV, against a bar of 0.35 and 1.76 for predicting no change", "least_change_taken_as_resolved": "0.95 eV"}, "conduction offset": {"bar": "missed, with a mean error in a change of 0.70 eV, against a bar of 0.35 and 1.42 for predicting no change", "least_change_taken_as_resolved": "0.95 eV"}}}, "known_limit": "Our DFT code often warns that a k-mesh, which is shifted off Γ, lacks the crystal's symmetry. For 107 bulk crystals with that warning, the HSE06 gaps were within 0.1 eV of VASP's. Its effect on the slabs is untested.", "warnings": ["Nothing tests how far the two crystals would react in time, or whether this interface could be grown. Other faces, endings or oxygen contents can give very different values."], "caution": "Some of these results are doubtful; see the notes after them.", "substrate": {"formula": "SnO2", "space_group": "P4_2/mnm", "lattice_lengths_A": [4.752, 4.752, 3.205], "face": "(100)", "cells_in_the_ending": 1, "outer_planes_before_relaxing": "O, Sn at 0.9 Å, O at 1.8 Å, O at 2.4 Å", "on_the_relaxed_bare_face": "each element's outermost atom lies at a depth of 0.0 Å for O and 1.0 Å for Sn", "hse06_gap_eV": 2.85, "r2scan_rvv10_gap_without_spin_orbit_coupling_eV": 1.75, "spin_orbit_coupling_included": true, "bare_ionisation_energy_eV": 9.29, "bare_electron_affinity_eV": 6.43}, "film": {"formula": "Li2AgSb", "space_group": "F-43m", "lattice_lengths_A": [6.583, 6.583, 6.583], "face": "(110)", "cells_in_the_ending": 1, "outer_planes_before_relaxing": "Li₂AgSb, Li₂AgSb at 2.3 Å", "on_the_relaxed_bare_face": "each element's outermost atom lies at a depth of 0.0 Å for Sb, 0.1 Å for Li and 0.4 Å for Ag", "note": "The lattice lengths are the unstrained crystal's, and the bare levels the strained film's.", "hse06_gap_eV": 0.67, "r2scan_rvv10_gap_without_spin_orbit_coupling_eV": 0.7, "spin_orbit_coupling_included": true, "bare_ionisation_energy_eV": 3.8, "bare_electron_affinity_eV": 3.14}, "fit": "1 cell of Li₂AgSb(110) on 2 of SnO₂(100), with [1-10] along [010], in 30.5 Å² and 88 atoms; the film is strained by +2.1% and −2.6% in the plane and +1.1% along its normal", "values": {"valence_offset_eV": null, "conduction_offset_eV": null, "work_of_separation_J_per_m2": 1.53, "shortest_distance_across_A": 1.76, "interface_dipole_eV": null, "alignment": null}, "standard_errors": {"valence_offset_eV": null, "conduction_offset_eV": null, "interface_dipole_eV": null}, "definitions": {"valence_offset_eV": "The film's valence edge less the substrate's.", "conduction_offset_eV": "The film's conduction edge less the substrate's.", "work_of_separation_J_per_m2": "The energy to part the interface into two relaxed slabs, with the film still strained.", "shortest_distance_across_A": "The shortest distance between an atom of the substrate and one of the film.", "interface_dipole_eV": "How far joining raises the film's levels against the substrate's, from where a common vacuum level puts them.", "standard_errors": "Rough allowances for tied endings, a field in a slab, charge in r²SCAN's bands or a semimetal's gap on the k-mesh. They aren't statistical, and leave out the method's own error."}, "search": ["the learned potential PET-MAD, with D3's dispersion, relaxed 32 placings, and has a work of separation of 1.62 J/m² for this one", "SnO₂ ends, before relaxing and in one cell of its face, in O, Sn at 0.9 Å, O at 1.8 Å, O at 2.4 Å", "Li₂AgSb ends, before relaxing and in one cell of its face, in Li₂AgSb, Li₂AgSb at 2.3 Å"], "other_endings": [], "bonding": "shortest distance across 1.76 Å (Li–O, the film's atom first); contacts within 1.17 times their covalent radii and 0.7 Å of both atoms' shortest: Li–O 9.8 per nm² at 1.76–1.91 Å, Ag–O 3.3 per nm² at 2.43 Å, Sb–Sn 3.3 per nm² at 3.02 Å", "structure": {"cell_A": [[0.0, 4.752, 0.0], [-6.41, 0.0, 0.0], [0.0, 0.0, 56.0]], "symbols": "O Sn O O Sn O O Sn O O Sn O O Sn O O Sn O O Sn O O Sn O O Sn O O Sn O O Sn O O Sn O O Sn O O Sn O O Sn O O Sn O Li Li Ag Sb Li Li Ag Sb Li Li Ag Sb Li Li Ag Sb Li Li Ag Sb Li Li Ag Sb Li Li Ag Sb Li Li Ag Sb Li Li Ag Sb Li Li Ag Sb", "substrate_atoms": 48, "positions_from_the_learned_potential_A": [[-3.21, 1.73, 7.06], [-1.6, 2.32, 8.09], [-3.2, 3.43, 8.95], [-1.6, 0.97, 9.61], [-3.21, 0.01, 10.5], [-1.6, 3.82, 11.4], [-3.2, 1.45, 11.96], [-1.6, 2.38, 12.87], [-3.2, 3.3, 13.79], [-1.6, 0.92, 14.32], [-3.2, 0.0, 15.24], [-1.6, 3.83, 16.17], [-3.2, 1.45, 16.7], [-1.6, 2.38, 17.62], [-3.2, 3.3, 18.54], [-1.6, 0.92, 19.07], [-3.2, 0.0, 20.0], [-1.59, 3.83, 20.93], [-3.21, 1.38, 21.55], [-1.58, 2.39, 22.36], [-3.21, 3.35, 23.16], [-1.61, 1.06, 23.96], [-3.19, 4.7, 24.58], [-1.79, 3.82, 25.69], [-0.0, 1.73, 7.06], [-4.81, 2.32, 8.09], [-6.41, 3.43, 8.95], [-4.81, 0.97, 9.61], [-0.0, 0.01, 10.5], [-4.81, 3.82, 11.4], [-6.41, 1.45, 11.96], [-4.81, 2.38, 12.87], [0.0, 3.3, 13.79], [-4.81, 0.92, 14.32], [0.0, 0.0, 15.24], [-4.81, 3.83, 16.17], [0.0, 1.45, 16.7], [-4.81, 2.38, 17.62], [0.0, 3.3, 18.54], [-4.81, 0.92, 19.07], [0.0, 0.0, 20.0], [-4.82, 3.83, 20.93], [-6.4, 1.4, 21.54], [-4.83, 2.39, 22.36], [-6.41, 3.38, 23.37], [-4.77, 1.19, 24.09], [-0.07, 4.73, 24.96], [-4.68, 3.92, 25.68], [-4.64, 1.25, 48.87], [-0.15, 3.63, 48.64], [-1.87, 1.25, 48.53], [-3.26, 3.63, 48.94], [-1.75, 3.62, 46.48], [-3.33, 1.25, 46.34], [-4.77, 3.63, 46.48], [-6.4, 1.25, 46.49], [-4.84, 1.25, 44.1], [-0.03, 3.63, 44.1], [-1.64, 1.25, 44.1], [-3.24, 3.63, 44.1], [-1.64, 3.63, 41.75], [-3.24, 1.25, 41.75], [-4.84, 3.63, 41.75], [-0.03, 1.25, 41.75], [-4.84, 1.25, 39.4], [-0.03, 3.63, 39.4], [-1.64, 1.25, 39.4], [-3.24, 3.63, 39.4], [-1.64, 3.63, 37.05], [-3.24, 1.25, 37.05], [-4.84, 3.63, 37.05], [-0.03, 1.25, 37.05], [-4.84, 1.25, 34.7], [-0.03, 3.63, 34.7], [-1.64, 1.25, 34.7], [-3.24, 3.63, 34.7], [-1.64, 3.63, 32.34], [-3.24, 1.25, 32.34], [-4.84, 3.63, 32.34], [-0.03, 1.25, 32.34], [-4.55, 1.29, 29.59], [-0.15, 3.74, 30.11], [-1.69, 1.31, 30.0], [-3.19, 3.67, 30.1], [-1.82, 3.49, 27.49], [-4.79, 2.16, 25.74], [-5.06, 3.64, 28.09], [-0.09, 1.25, 27.68]], "relaxed_positions_A": [[-3.21, 1.73, 7.06], [-1.6, 2.32, 8.09], [-3.2, 3.43, 8.95], [-1.6, 0.97, 9.61], [-3.21, 0.01, 10.5], [-1.6, 3.82, 11.4], [-3.2, 1.45, 11.96], [-1.6, 2.38, 12.87], [-3.2, 3.3, 13.79], [-1.6, 0.92, 14.32], [-3.2, 0.0, 15.24], [-1.6, 3.83, 16.17], [-3.2, 1.45, 16.7], [-1.6, 2.38, 17.62], [-3.2, 3.3, 18.54], [-1.6, 0.92, 19.07], [-3.2, 0.0, 20.0], [-1.59, 3.81, 20.91], [-3.21, 1.39, 21.53], [-1.58, 2.39, 22.37], [-3.21, 3.37, 23.15], [-1.61, 1.06, 23.95], [-3.19, 4.69, 24.6], [-1.78, 3.81, 25.7], [-0.0, 1.73, 7.06], [-4.81, 2.32, 8.09], [-6.41, 3.43, 8.95], [-4.81, 0.97, 9.61], [-0.0, 0.01, 10.5], [-4.81, 3.82, 11.4], [-6.41, 1.45, 11.96], [-4.81, 2.38, 12.87], [0.0, 3.3, 13.79], [-4.81, 0.92, 14.32], [0.0, 0.0, 15.24], [-4.81, 3.83, 16.17], [0.0, 1.45, 16.7], [-4.81, 2.38, 17.62], [0.0, 3.3, 18.54], [-4.81, 0.92, 19.07], [0.0, 0.0, 20.0], [-4.82, 3.82, 20.91], [-6.4, 1.41, 21.52], [-4.83, 2.39, 22.37], [-6.41, 3.38, 23.35], [-4.77, 1.18, 24.08], [-0.08, 4.73, 24.97], [-4.7, 3.91, 25.69], [-4.63, 1.24, 48.91], [-0.14, 3.62, 48.69], [-1.86, 1.24, 48.58], [-3.25, 3.62, 48.99], [-1.74, 3.61, 46.52], [-3.32, 1.23, 46.38], [-4.76, 3.61, 46.53], [-6.39, 1.24, 46.54], [-4.83, 1.24, 44.15], [-0.02, 3.61, 44.15], [-1.62, 1.24, 44.15], [-3.23, 3.61, 44.15], [-1.62, 3.61, 41.8], [-3.23, 1.24, 41.8], [-4.83, 3.61, 41.8], [-0.02, 1.24, 41.8], [-4.83, 1.24, 39.45], [-0.02, 3.61, 39.45], [-1.62, 1.24, 39.45], [-3.23, 3.61, 39.45], [-1.62, 3.61, 37.09], [-3.23, 1.24, 37.09], [-4.83, 3.61, 37.09], [-0.02, 1.24, 37.09], [-4.83, 1.24, 34.74], [-0.02, 3.61, 34.74], [-1.62, 1.24, 34.74], [-3.23, 3.61, 34.74], [-1.62, 3.61, 32.39], [-3.23, 1.24, 32.39], [-4.83, 3.61, 32.39], [-0.02, 1.24, 32.39], [-4.54, 1.29, 29.6], [-0.12, 3.73, 30.15], [-1.7, 1.3, 30.07], [-3.18, 3.67, 30.12], [-1.8, 3.54, 27.52], [-4.8, 2.15, 25.74], [-5.05, 3.66, 28.08], [-0.11, 1.27, 27.7]], "largest_force_eV_per_A": 0.013}, "notes_on_the_results": {"warnings": ["The slab of SnO₂ carries a field. The values are less sure for that.", "The joined cell has rearranged, moving an atom of Li in Li₂AgSb by 2.7 Å, and another search could end elsewhere.", "The crystals have begun to react or mix, and the values include that. These atoms have lost at least half of their shortest bonds to their own crystal, and are bonded to the other: 1 Li of Li₂AgSb (from Ag to O)."], "why_null": "Values of valence_offset_eV, conduction_offset_eV, interface_dipole_eV and alignment that aren't known to be sound are left out."}, "run_times": ["structure search with the learned potential PET-MAD and D3 (88 atoms): 186 s on 16 vCPUs (AMD EPYC).", "r²SCAN+rVV10 potentials and edges of a bulk crystal in our DFT code, 2 runs (4 to 6 atoms): 6 s each on 16 vCPUs (AMD EPYC, Intel Xeon).", "HSE06 band edges of a bulk crystal in our DFT code, 2 runs (4 to 6 atoms): 5 to 9 s each on 16 vCPUs (AMD EPYC).", "r²SCAN+rVV10 relaxation of a slab in our DFT code, 3 runs (40 to 88 atoms): 28 to 218 s each on 16 vCPUs (AMD EPYC, Intel Xeon).", "r²SCAN+rVV10 single point of a slab in our DFT code, 3 runs (40 to 88 atoms): 29 to 118 s each on 16 vCPUs (AMD EPYC, Intel Xeon).", "HSE06 band edges of SnO₂, at listed points and over the zone, in our DFT code (6 atoms): 7 s on 16 vCPUs (AMD EPYC).", "HSE06 band edges of Li₂AgSb, at listed points and over the zone, in our DFT code (4 atoms): 10 s on 16 vCPUs (Intel Xeon)."]}